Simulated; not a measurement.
{"formula": "RaGdAgS3", "space_group": "C2/m", "property": "altermagnetism and spin splitting", "method": {"name": "r²SCAN+rVV10", "program": "dft", "known_error": "Its classing of a given order agreed with a second analysis for all 137 antiferromagnets in our tests, so it is as sure as the calculated order and structure."}, "notes": ["These values belong to the calculated collinear order, which may well not be the real one, and another order would have others.", "The values leave out spin–orbit coupling.", "The remaining notes are on the crystal's structure and ground state.", "Nearly all the compounds of Ra from which the hull is built are copies of like elements' compounds, so a missing competing phase is likelier than usual.", "The gap in r²SCAN+rVV10 is typically 20 to 30% too narrow, by our tests.", "r²SCAN+rVV10 can choose the wrong magnetic order, or give one to a crystal that really has none."], "caution": "The crystal's structure or ground state is in some doubt; see the notes after the results.", "values": {"is_altermagnet": false, "largest_spin_moment_within_a_sphere_μB": 6.96}, "structure": {"cell": {"a": 17.692, "b": 4.117, "c": 8.652, "beta": 102.72}, "sites": [["Ag", "4i", 0.0182, 0, 0.7084], ["Ra", "4i", 0.3638, 0, 0.9299], ["Gd", "4i", 0.3374, 0, 0.4212], ["S", "2a", 0, 0, 0], ["S", "2d", 0, 0.5, 0.5], ["S", "4i", 0.1748, 0, 0.3702], ["S", "4i", 0.174, 0, 0.7977]], "relaxed_in": "r²SCAN+rVV10", "starting_structure": "a guess, made by putting other elements into another crystal's structure, with its cell estimated from like compounds, by learned potentials and a fit to DFT's volumes"}, "ground_state": {"method": "r²SCAN+rVV10", "program": "dft", "energy_above_hull_meV_per_atom": 16, "magnetic_order": "antiferromagnetic"}, "notes_on_the_results": {"notes": ["In the calculated order, spins are parallel out to 4.12 Å, and opposed in all of the Gd–Gd pairs at 4.19 Å and in all at 5.61 Å. The real crystal's pattern can be another.", "It isn't an altermagnet, since an inversion takes one spin's atoms to the other's, which makes the two spins' bands the same at every k-point. None of the orders that were searched is one.", "The remaining notes are on the crystal's structure and ground state.", "A further run with spin–orbit coupling ended with markedly other moments than the ground state's, which may or may not be the coupling's doing."]}}